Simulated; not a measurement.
{"material": "P-3m1 Ti₂O(0001) on R-3m RbLaS₂(0001)", "family": "metals on semiconductors and insulators", "design": {"substrate": "RbLaS2", "film": "Ti2O", "fit": 1}, "method": "One abrupt interface between two stoichiometric slabs in vacuum, at 0 K, with the film strained to the substrate. Indices are on the axes of each space group's standard setting. Each crystal was relaxed beforehand in r²SCAN+rVV10 in VASP. The learned potential PET-MAD ranked its faces and endings, and with D3 chose the arrangement, and but for magnetic metals and some other magnets set the film's thinning and inner displacements and each slab's far face, which DFT holds as they are. r²SCAN+rVV10 in our DFT code (PAW, 480 eV, dipole correction) relaxed up to 6 Å on each side of the interface, and the same atoms of each slab alone, for up to three pairs of endings. The values are those of the pair with the highest work of separation less the cost of its two cuts, which is the potential's less what the bare slabs gain in DFT. Band edges are those of the unstrained bulk crystals in HSE06, plus any spin–orbit shift from r²SCAN in VASP, lined up by the atoms' potentials in each slab's middle, and followed to the interface along any field there.", "check_against_measurements": {"summary": "The barriers were compared with published measurements on 249 pairs, whatever face was measured and with a pair's two barriers related by its measured gap, and were 0.45 eV off for electrons and 0.53 for holes (root mean square), with the largest misses on wide gaps. Their differences between two substrates under one metal beat predicting none, though for electrons only narrowly without the gaps of over 5 eV, but those between two metals on one substrate didn't: they were 0.44 eV off against 0.38, though 70% of those measured at 0.2 eV or more had the right sign. The works were compared with those of 62 pairs, mostly from liquid drops on ceramics or glass and then raised by 28% (the median by which the solid metals' calculated surface energies exceed their liquids' measured surface tensions), and were 0.76 J/m² too high on average, most of all on nitrides, SiC and diamond, and their differences were worse than predicting none (1.04 against 0.54 J/m²). The dipole is unchecked. Where two metals' barriers were calculated to differ by 0.65 eV or more, the measured difference was typically a third of that, so a ranking of metals is the calculation's, and may not hold in real contacts. The 25 electron barriers that were calculated at 0.6 eV or less, with 1.5 eV or more for holes, were 0.5 eV too low on average. About a fifth of the library was added after this comparison: most of its magnets, ordered alloys and semimetals, every crystal of over 24 atoms, and those with Pr, Nd or a noble gas. Eleven electron barriers with those metals, seven of them Cr's, were then 0.77 eV off, or 0.43 without Cr on BN, which was 2.2 eV too low. Three more were stopped unfinished.", "properties": {"electron barrier": {"bar": "missed, with an error in a change of substrate of 0.63 eV, against a bar of 0.40 and 1.31 for predicting no change", "least_change_taken_as_resolved": "0.65 eV"}, "hole barrier": {"bar": "missed, with an error in a change of substrate of 0.80 eV, against a bar of 0.40 and 1.71 for predicting no change", "least_change_taken_as_resolved": "0.8 eV"}}, "failed": {"a barrier's change between two metals on one substrate": "an error of 0.44 eV, against a bar of 0.40 and 0.38 for predicting no change", "work of separation": "an error in a change of 1.04 J/m², against a bar of 0.45 and 0.54 for predicting no change"}}, "known_limit": "Against measurements of liquid metals on crystals with a gap, this method's works of separation did worse than predicting no change. They are those of ideal, clean faces, and can be many times the measured ones, above all on diamond, SiC and nitrides. Our DFT code often warns that a k-mesh, which is shifted off Γ, lacks the crystal's symmetry. For 107 bulk crystals with that warning, the HSE06 gaps were within 0.1 eV of VASP's. Its effect on the slabs is untested.", "warnings": ["Nothing tests how far the two crystals would react in time, or whether this interface could be grown. Other faces, endings or oxygen contents can give very different values."], "caution": "Some of these results are doubtful; see the notes after them.", "substrate": {"formula": "RbLaS2", "space_group": "R-3m", "lattice_lengths_A": [4.295, 4.295, 22.82], "face": "(0001)", "cells_in_the_ending": 2, "outer_planes_before_relaxing": "Rb, S₂ at 2.3 Å", "on_the_relaxed_bare_face": "each element's outermost atom lies at a depth of 0.0 Å for Rb, 1.9 Å for S and 3.4 Å for La", "hse06_gap_eV": 3.43, "r2scan_rvv10_gap_without_spin_orbit_coupling_eV": 2.92, "spin_orbit_coupling_included": true, "bare_ionisation_energy_eV": 2.78, "bare_electron_affinity_eV": -0.64}, "film": {"formula": "Ti2O", "space_group": "P-3m1", "lattice_lengths_A": [2.948, 2.948, 4.814], "face": "(0001)", "cells_in_the_ending": 1, "outer_planes_before_relaxing": "O, Ti at 1.3 Å", "on_the_relaxed_bare_face": "each element's outermost atom lies at a depth of 0.0 Å for O and 0.9 Å for Ti", "note": "The lattice lengths are the unstrained crystal's, and the bare levels the strained film's.", "bare_work_function_eV": 5.66}, "fit": "9 cells of Ti₂O(0001) on 4 of RbLaS₂(0001), with [2-1-10] along [1-210], in 63.9 Å² and 129 atoms; the film is strained by −2.9% and −2.9% in the plane and +2.1% along its normal", "values": {"electron_barrier_eV": 3.07, "hole_barrier_eV": 0.35, "work_of_separation_J_per_m2": 0.4, "shortest_distance_across_A": 2.85, "interface_dipole_eV": 3.23}, "standard_errors": {}, "definitions": {"electron_barrier_eV": "The substrate's conduction edge less the Fermi level.", "hole_barrier_eV": "The Fermi level less the substrate's valence edge.", "work_of_separation_J_per_m2": "The energy to part the interface into two relaxed slabs, with the film still strained.", "shortest_distance_across_A": "The shortest distance between an atom of the substrate and one of the film.", "interface_dipole_eV": "How far joining raises the film's levels against the substrate's, from where a common vacuum level puts them."}, "search": ["the learned potential PET-MAD, with D3's dispersion, relaxed 32 placings of 2 pairs of endings, and has a work of separation of 0.70 J/m² for this one", "RbLaS₂(0001) is made neutral by a partly filled outer plane, and ends, before relaxing and in 2 cells of its face, in Rb, S₂ at 2.3 Å", "Ti₂O ends, before relaxing and in one cell of its face, in O, Ti at 1.3 Å"], "other_endings": ["in the same DFT with Ti₂O ending in Ti, Ti at 2.2 Å, which ranks 0.13 J/m² behind: electron barrier 3.08 eV, hole barrier 0.34 eV, dipole +2.38 eV and work of separation 0.25 J/m², with a bare work function of 4.82 eV for Ti₂O and Ti–Rb nearest across (its joined cell's furthest atom, of Rb, moved 0.31 Å)"], "bonding": "shortest distance across 2.85 Å (O–Rb, the film's atom first); contacts within 1.17 times their covalent radii and 0.7 Å of both atoms' shortest: O–Rb 9.4 per nm² at 2.85–3.32 Å", "structure": {"cell_A": [[-8.591, 0.0, 0.0], [4.295, -7.44, 0.0], [0.0, 0.0, 51.2]], "symbols": "Rb S S La La S S Rb Rb S S La La S S Rb Rb S S La La S S Rb Rb S S La La S S Rb Rb S S La La S S Rb Rb S S La La S S Rb Ti Ti O Ti Ti O Ti Ti O Ti Ti O Ti Ti O Ti Ti O Ti Ti O Ti Ti O Ti Ti O Ti Ti O Ti Ti O Ti Ti O Ti Ti O Ti Ti O Ti Ti O Ti Ti O Ti Ti O Ti Ti O Ti Ti O Ti Ti O Ti Ti O Ti Ti O Ti Ti O Ti Ti O Ti Ti O Ti Ti O Ti Ti O", "substrate_atoms": 48, "positions_from_the_learned_potential_A": [[-2.18, -3.74, 6.65], [-4.28, -4.95, 8.67], [-0.04, -4.98, 8.6], [0.01, -2.47, 10.11], [-2.17, -6.21, 10.19], [-2.13, -3.7, 11.68], [2.12, -3.73, 11.68], [-0.0, -4.96, 13.92], [-4.3, -4.96, 13.92], [-2.15, -6.2, 16.19], [-0.0, -2.48, 16.19], [-6.44, -3.72, 17.72], [-2.15, -3.72, 17.72], [-2.15, -1.24, 19.25], [-4.3, -4.96, 19.25], [-0.0, -2.48, 21.53], [-2.15, -6.2, 21.53], [-2.18, -3.73, 23.67], [-4.27, -7.42, 23.69], [-4.31, -4.97, 25.32], [0.01, -4.95, 25.21], [-0.03, -2.49, 26.63], [-4.26, -2.46, 26.73], [-2.03, -3.65, 28.88], [-4.33, -0.02, 6.65], [-6.42, -1.23, 8.67], [-2.19, -1.26, 8.6], [2.16, -6.19, 10.11], [-4.32, -2.49, 10.19], [0.02, -7.42, 11.68], [-0.03, -0.01, 11.68], [-2.15, -1.24, 13.92], [-6.44, -1.24, 13.92], [-4.3, -2.48, 16.19], [2.15, -6.2, 16.19], [-8.59, -0.0, 17.72], [-4.3, -0.0, 17.72], [0.0, -4.96, 19.25], [-6.44, -1.24, 19.25], [2.15, -6.2, 21.53], [-4.3, -2.48, 21.53], [-4.32, -0.01, 23.66], [-6.42, -3.7, 23.69], [-6.46, -1.24, 25.31], [-2.14, -1.23, 25.2], [2.11, -6.22, 26.65], [-2.11, -6.17, 26.74], [-4.27, -0.01, 28.9], [-2.88, -6.15, 44.55], [-1.44, -5.33, 42.28], [-1.44, -6.98, 40.98], [-2.87, -6.16, 39.64], [-1.44, -5.34, 37.4], [-1.44, -6.99, 36.06], [-2.87, -6.16, 34.75], [-1.44, -5.33, 32.44], [-1.41, -6.98, 31.47], [2.85, -6.15, 44.55], [-4.3, -5.33, 42.28], [-4.3, -6.98, 40.98], [2.86, -6.16, 39.64], [-4.3, -5.34, 37.4], [-4.3, -6.99, 36.06], [2.86, -6.16, 34.74], [-4.3, -5.32, 32.4], [-4.3, -6.98, 31.44], [-0.01, -6.15, 44.55], [1.43, -5.33, 42.28], [1.42, -6.98, 40.98], [-0.01, -6.16, 39.64], [1.43, -5.34, 37.4], [1.43, -6.98, 36.06], [-0.0, -6.16, 34.76], [1.42, -5.33, 32.39], [1.4, -6.99, 31.45], [-4.31, -3.67, 44.55], [-2.87, -2.85, 42.28], [-2.87, -4.5, 40.98], [-4.3, -3.68, 39.64], [-2.87, -2.86, 37.4], [-2.87, -4.51, 36.06], [-4.31, -3.68, 34.75], [-2.87, -2.84, 32.46], [-2.86, -4.49, 31.47], [1.42, -3.67, 44.55], [-5.73, -2.85, 42.28], [-5.74, -4.5, 40.98], [1.42, -3.68, 39.64], [-5.73, -2.86, 37.4], [-5.73, -4.51, 36.06], [1.43, -3.68, 34.74], [-5.72, -2.84, 32.36], [-5.73, -4.5, 31.44], [-1.45, -3.67, 44.55], [-0.01, -2.85, 42.28], [-0.01, -4.5, 40.98], [-1.44, -3.68, 39.64], [-0.01, -2.86, 37.4], [-0.0, -4.5, 36.06], [-1.44, -3.68, 34.76], [-0.01, -2.85, 32.4], [-0.02, -4.51, 31.44], [-5.74, -1.2, 44.55], [-4.3, -0.37, 42.28], [-4.3, -2.02, 40.98], [-5.74, -1.2, 39.64], [-4.3, -0.38, 37.4], [-4.3, -2.03, 36.06], [-5.74, -1.2, 34.75], [-4.3, -0.37, 32.49], [-4.28, -2.0, 31.46], [-0.01, -1.2, 44.55], [-7.16, -0.37, 42.28], [-7.17, -2.02, 40.98], [-0.01, -1.2, 39.64], [-7.16, -0.38, 37.4], [-7.17, -2.03, 36.06], [-0.01, -1.2, 34.74], [-7.16, -0.36, 32.38], [-7.17, -2.02, 31.45], [-2.88, -1.2, 44.55], [-1.44, -0.37, 42.28], [-1.44, -2.02, 40.98], [-2.87, -1.2, 39.64], [-1.44, -0.38, 37.4], [-1.43, -2.03, 36.06], [-2.86, -1.2, 34.76], [-1.44, -0.37, 32.37], [-1.45, -2.04, 31.44]], "relaxed_positions_A": [[-2.18, -3.74, 6.65], [-4.28, -4.95, 8.67], [-0.04, -4.98, 8.6], [0.01, -2.47, 10.11], [-2.17, -6.21, 10.19], [-2.13, -3.7, 11.68], [2.12, -3.73, 11.68], [0.0, -4.96, 13.92], [-4.3, -4.96, 13.92], [-2.15, -6.2, 16.19], [0.0, -2.48, 16.19], [-6.44, -3.72, 17.72], [-2.15, -3.72, 17.72], [-2.15, -1.24, 19.25], [-4.3, -4.96, 19.25], [0.0, -2.48, 21.53], [-2.15, -6.2, 21.53], [-2.17, -3.74, 23.76], [-4.26, -7.42, 23.78], [-4.3, -4.97, 25.39], [0.02, -4.95, 25.26], [-0.01, -2.49, 26.72], [-4.23, -2.46, 26.82], [-2.0, -3.64, 28.93], [-4.33, -0.02, 6.65], [-6.42, -1.23, 8.67], [-2.19, -1.26, 8.6], [2.16, -6.19, 10.11], [-4.32, -2.49, 10.19], [0.02, -7.42, 11.68], [-0.03, -0.01, 11.68], [-2.15, -1.24, 13.92], [-6.44, -1.24, 13.92], [-4.3, -2.48, 16.19], [2.15, -6.2, 16.19], [-8.59, 0.0, 17.72], [-4.3, 0.0, 17.72], [0.0, -4.96, 19.25], [-6.44, -1.24, 19.25], [2.15, -6.2, 21.53], [-4.3, -2.48, 21.53], [-4.31, -0.01, 23.75], [-6.4, -3.7, 23.78], [-6.43, -1.24, 25.37], [-2.13, -1.23, 25.26], [2.11, -6.23, 26.75], [-2.09, -6.17, 26.82], [-4.28, -0.02, 28.94], [-2.89, -6.15, 44.57], [-1.45, -5.33, 42.3], [-1.45, -6.98, 41.0], [-2.89, -6.16, 39.66], [-1.45, -5.33, 37.42], [-1.45, -6.99, 36.12], [-2.88, -6.16, 34.78], [-1.45, -5.33, 32.46], [-1.41, -6.99, 31.5], [2.84, -6.15, 44.57], [-4.31, -5.33, 42.3], [-4.32, -6.98, 41.0], [2.84, -6.16, 39.66], [-4.31, -5.33, 37.42], [-4.31, -6.98, 36.11], [2.83, -6.17, 34.78], [-4.31, -5.33, 32.42], [-4.31, -6.98, 31.47], [-0.03, -6.15, 44.57], [1.41, -5.33, 42.3], [1.41, -6.98, 41.0], [-0.02, -6.16, 39.66], [1.41, -5.33, 37.42], [1.41, -6.99, 36.12], [-0.01, -6.15, 34.81], [1.4, -5.33, 32.38], [1.39, -7.0, 31.48], [-4.32, -3.67, 44.57], [-2.88, -2.85, 42.3], [-2.89, -4.5, 41.0], [-4.32, -3.68, 39.66], [-2.88, -2.85, 37.42], [-2.89, -4.51, 36.12], [-4.32, -3.67, 34.78], [-2.89, -2.85, 32.5], [-2.87, -4.49, 31.51], [1.4, -3.67, 44.57], [-5.75, -2.85, 42.3], [-5.75, -4.5, 41.0], [1.41, -3.68, 39.66], [-5.75, -2.85, 37.42], [-5.74, -4.51, 36.11], [1.42, -3.68, 34.77], [-5.73, -2.84, 32.31], [-5.74, -4.52, 31.46], [-1.46, -3.67, 44.57], [-0.02, -2.85, 42.3], [-0.02, -4.5, 41.0], [-1.45, -3.68, 39.66], [-0.02, -2.85, 37.42], [-0.01, -4.5, 36.12], [-1.45, -3.68, 34.81], [-0.02, -2.85, 32.42], [-0.04, -4.51, 31.46], [-5.75, -1.19, 44.57], [-4.31, -0.37, 42.3], [-4.32, -2.02, 41.0], [-5.75, -1.2, 39.66], [-4.31, -0.37, 37.42], [-4.32, -2.03, 36.12], [-5.75, -1.21, 34.78], [-4.31, -0.37, 32.54], [-4.27, -1.99, 31.49], [-0.03, -1.19, 44.57], [-7.18, -0.37, 42.3], [-7.18, -2.02, 41.0], [-0.02, -1.2, 39.66], [-7.18, -0.37, 37.42], [-7.18, -2.03, 36.11], [-0.03, -1.2, 34.78], [-7.17, -0.37, 32.38], [-7.19, -2.03, 31.46], [-2.89, -1.19, 44.57], [-1.45, -0.37, 42.3], [-1.45, -2.02, 41.0], [-2.89, -1.2, 39.66], [-1.45, -0.37, 37.42], [-1.44, -2.03, 36.12], [-2.87, -1.2, 34.81], [-1.46, -0.38, 32.34], [-1.46, -2.05, 31.47]], "largest_force_eV_per_A": 0.057}, "notes_on_the_results": {"warnings": ["RbLaS₂'s bare levels, and so the dipole, are those of its partly filled plane, and may be far from a real surface's. So may the line-up, where the crystals hardly bond."]}, "run_times": ["structure search with the learned potential PET-MAD and D3 (129 atoms): 202 s on 16 vCPUs (AMD EPYC).", "r²SCAN+rVV10 potentials and edges of a bulk crystal in our DFT code (4 atoms): 6 s on 16 vCPUs (AMD EPYC).", "HSE06 band edges of a bulk crystal in our DFT code (4 atoms): 11 s on 16 vCPUs (AMD EPYC).", "r²SCAN+rVV10 relaxation of a slab in our DFT code, 5 runs (48 to 129 atoms): 34 to 460 s each on 16 vCPUs (AMD EPYC).", "r²SCAN+rVV10 single point of a slab in our DFT code, 5 runs (48 to 129 atoms): 51 to 432 s each on 16 vCPUs (AMD EPYC)."]}